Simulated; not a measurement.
{"material": "Fm-3m HfO₂(110) on F-43m CdSe(110)", "family": "junctions of semiconductors and insulators", "design": {"substrate": "CdSe F-43m", "film": "HfO2 Fm-3m", "fit": 1}, "method": "One abrupt interface between two stoichiometric slabs in vacuum, at 0 K, with the film strained to the substrate. Indices are on the axes of each space group's standard setting. Each crystal was relaxed beforehand in r²SCAN+rVV10 in VASP. The learned potential PET-MAD ranked its faces and endings, and with D3 chose the arrangement, and but for magnetic metals and some other magnets set the film's thinning and inner displacements and each slab's far face, which DFT holds as they are. r²SCAN+rVV10 in our DFT code (PAW, 480 eV, dipole correction) relaxed up to 6 Å on each side of the interface, and the same atoms of each slab alone, for up to three pairs of endings. The values are those of the pair with the highest work of separation less the cost of its two cuts, which is the potential's less what the bare slabs gain in DFT. Band edges are those of the unstrained bulk crystals in HSE06, plus any spin–orbit shift from r²SCAN in VASP, lined up by the atoms' potentials in each slab's middle, and followed to the interface along any field there.", "check_against_measurements": {"summary": "The valence offsets were compared with published measurements on 103 pairs, whatever face was measured, and the conduction offsets on 40, many of them derived from measured gaps. They were 0.91 and 0.93 eV off (root mean square). Half of the valence offsets were within 0.38 eV, but 19 missed by over 1 eV, and the worst by 3.9 eV. Sorted afterwards, those with a face that is said to be made neutral by a partly filled plane, or with a warning of a field, did no better than predicting no change, and those with a gap of over 6 eV were about 1.2 eV off. The work and the dipole are unchecked. About a fifth of the library was added after this comparison: most of its magnets, ordered alloys and semimetals, every crystal of over 24 atoms, and those with Pr, Nd or a noble gas.", "properties": {"valence offset": {"bar": "missed, with a mean error in a change of 0.92 eV, against a bar of 0.35 and 1.76 for predicting no change", "least_change_taken_as_resolved": "0.95 eV"}, "conduction offset": {"bar": "missed, with a mean error in a change of 0.70 eV, against a bar of 0.35 and 1.42 for predicting no change", "least_change_taken_as_resolved": "0.95 eV"}}}, "known_limit": "Our DFT code often warns that a k-mesh, which is shifted off Γ, lacks the crystal's symmetry. For 107 bulk crystals with that warning, the HSE06 gaps were within 0.1 eV of VASP's. Its effect on the slabs is untested.", "warnings": ["Nothing tests how far the two crystals would react in time, or whether this interface could be grown. Other faces, endings or oxygen contents can give very different values."], "caution": "Some of these results are doubtful; see the notes after them.", "substrate": {"formula": "CdSe", "space_group": "F-43m", "lattice_lengths_A": [6.111, 6.111, 6.111], "face": "(110)", "cells_in_the_ending": 1, "outer_planes_before_relaxing": "CdSe, CdSe at 2.2 Å", "on_the_relaxed_bare_face": "each element's outermost atom lies at a depth of 0.0 Å for Se and 0.7 Å for Cd", "hse06_gap_eV": 1.39, "r2scan_rvv10_gap_without_spin_orbit_coupling_eV": 1.01, "spin_orbit_coupling_included": true, "bare_ionisation_energy_eV": 6.18, "bare_electron_affinity_eV": 4.79}, "film": {"formula": "HfO2", "space_group": "Fm-3m", "lattice_lengths_A": [5.038, 5.038, 5.038], "face": "(110)", "cells_in_the_ending": 1, "outer_planes_before_relaxing": "HfO₂, HfO₂ at 1.8 Å", "on_the_relaxed_bare_face": "each element's outermost atom lies at a depth of 0.0 Å for O and 0.3 Å for Hf", "note": "The lattice lengths are the unstrained crystal's, and the bare levels the strained film's.", "hse06_gap_eV": 5.43, "r2scan_rvv10_gap_without_spin_orbit_coupling_eV": 4.29, "spin_orbit_coupling_included": true, "bare_ionisation_energy_eV": 6.55, "bare_electron_affinity_eV": 1.12}, "fit": "3 cells of HfO₂(110) on 2 of CdSe(110), with [1-1-2] along [001], in 52.8 Å² and 143 atoms; the film is strained by −1.0% and −1.0% in the plane and +1.0% along its normal", "values": {"valence_offset_eV": -2.02, "conduction_offset_eV": 2.02, "work_of_separation_J_per_m2": 0.76, "shortest_distance_across_A": 2.25, "interface_dipole_eV": -1.65, "alignment": "straddling (type I), with the lower conduction edge in CdSe and the higher valence edge in CdSe"}, "standard_errors": {}, "definitions": {"valence_offset_eV": "The film's valence edge less the substrate's.", "conduction_offset_eV": "The film's conduction edge less the substrate's.", "work_of_separation_J_per_m2": "The energy to part the interface into two relaxed slabs, with the film still strained.", "shortest_distance_across_A": "The shortest distance between an atom of the substrate and one of the film.", "interface_dipole_eV": "How far joining raises the film's levels against the substrate's, from where a common vacuum level puts them."}, "search": ["the learned potential PET-MAD, with D3's dispersion, relaxed 32 placings, and has a work of separation of 0.81 J/m² for this one", "CdSe ends, before relaxing and in one cell of its face, in CdSe, CdSe at 2.2 Å", "HfO₂ ends, before relaxing and in one cell of its face, in HfO₂, HfO₂ at 1.8 Å"], "other_endings": [], "bonding": "shortest distance across 2.25 Å (O–Cd, the film's atom first); contacts within 1.17 times their covalent radii and 0.7 Å of both atoms' shortest: O–Cd 5.7 per nm² at 2.25–2.30 Å, Hf–Se 3.8 per nm² at 2.74–2.76 Å", "structure": {"cell_A": [[0.0, 6.111, 0.0], [-8.642, 0.0, 0.0], [0.0, 0.0, 56.0]], "symbols": "Cd Se Cd Se Cd Se Cd Se Cd Se Cd Se Cd Se Cd Se Cd Se Cd Se Cd Se Cd Se Cd Se Cd Se Cd Se Cd Se Cd Se Cd Se Cd Se Cd Se Cd Se Cd Se Hf O O Hf O O Hf O O Hf O O Hf O O Hf O O Hf O O Hf O O Hf O O Hf O O Hf O O Hf O O Hf O O Hf O O Hf O O Hf O O Hf O O Hf O O Hf O O Hf O O Hf O O Hf O O Hf O O Hf O O Hf O O Hf O O Hf O O Hf O O Hf O O Hf O O Hf O O Hf O O Hf O O", "substrate_atoms": 44, "positions_from_the_learned_potential_A": [[-4.32, 0.48, 7.86], [-2.15, 1.69, 7.13], [-2.16, 3.07, 9.36], [-4.32, 4.6, 9.53], [-4.32, 0.04, 11.68], [-2.16, 1.57, 11.59], [-2.16, 3.06, 13.79], [-4.32, 4.58, 13.79], [-4.32, 0.0, 15.95], [-2.16, 1.53, 15.95], [-2.16, 3.06, 18.11], [-4.32, 4.58, 18.11], [-4.32, 0.0, 20.27], [-2.16, 1.53, 20.27], [-2.16, 3.06, 22.43], [-4.32, 4.58, 22.43], [-4.47, 5.91, 24.77], [-2.25, 1.28, 24.36], [-2.29, 3.11, 26.15], [-4.25, 4.55, 27.08], [-4.15, 1.22, 28.8], [-1.68, 1.65, 28.3], [-8.64, 0.48, 7.86], [-6.48, 1.69, 7.13], [-6.48, 3.07, 9.36], [-8.64, 4.6, 9.53], [-8.64, 0.04, 11.68], [-6.48, 1.57, 11.59], [-6.48, 3.06, 13.79], [0.0, 4.58, 13.79], [0.0, 0.0, 15.95], [-6.48, 1.53, 15.95], [-6.48, 3.06, 18.11], [0.0, 4.58, 18.11], [0.0, 0.0, 20.27], [-6.48, 1.53, 20.27], [-6.48, 3.06, 22.43], [0.0, 4.58, 22.43], [-8.53, 0.1, 24.58], [-6.4, 1.6, 24.61], [-6.47, 3.09, 26.9], [-0.05, 4.46, 26.56], [-0.91, 5.3, 28.83], [-6.61, 0.85, 28.24], [-6.93, 0.33, 48.61], [-4.78, 0.31, 48.86], [-3.3, 2.4, 48.87], [-4.05, 1.35, 47.19], [-4.77, 3.38, 47.02], [-3.33, 5.42, 47.02], [-4.04, 4.42, 45.15], [-4.75, 0.36, 45.23], [-3.32, 2.39, 45.22], [-4.04, 1.36, 43.42], [-1.88, 1.36, 43.42], [-6.21, 1.35, 43.42], [-4.04, 4.41, 41.62], [-4.76, 0.35, 41.62], [-3.33, 2.37, 41.62], [-4.04, 1.36, 39.82], [-1.88, 1.36, 39.82], [-3.33, 5.43, 39.82], [-4.04, 4.41, 38.02], [-4.76, 0.35, 38.02], [-3.33, 2.37, 38.02], [-4.04, 1.36, 36.22], [-1.88, 1.36, 36.22], [-3.33, 5.43, 36.22], [-4.06, 4.4, 34.49], [-4.8, 0.27, 34.4], [-3.36, 2.28, 34.4], [-4.03, 1.35, 32.55], [-1.83, 1.41, 32.56], [-3.23, 5.42, 32.61], [-4.08, 4.39, 31.04], [-4.68, 0.26, 30.79], [-3.45, 2.42, 30.85], [-1.17, 2.37, 48.61], [-7.67, 2.34, 48.86], [-6.18, 4.44, 48.87], [-6.93, 3.39, 47.19], [-7.65, 5.42, 47.02], [-6.21, 1.35, 47.02], [-6.92, 0.34, 45.15], [-7.63, 2.4, 45.23], [-6.2, 4.42, 45.22], [-6.92, 3.4, 43.42], [-4.76, 3.4, 43.42], [-0.45, 3.39, 43.42], [-6.92, 0.34, 41.62], [-7.64, 2.38, 41.62], [-6.21, 4.41, 41.62], [-6.92, 3.4, 39.82], [-4.76, 3.4, 39.82], [-6.21, 1.35, 39.82], [-6.92, 0.34, 38.02], [-7.64, 2.38, 38.02], [-6.21, 4.41, 38.02], [-6.92, 3.4, 36.22], [-4.76, 3.4, 36.22], [-6.21, 1.35, 36.22], [-6.92, 0.31, 34.46], [-7.7, 2.3, 34.36], [-6.27, 4.34, 34.46], [-6.95, 3.41, 32.49], [-4.77, 3.46, 32.7], [-6.13, 1.4, 32.56], [-6.87, 0.37, 30.93], [-7.77, 2.34, 30.9], [-6.17, 4.41, 30.79], [-4.05, 4.41, 48.61], [-1.9, 4.38, 48.86], [-0.42, 0.37, 48.87], [-1.16, 5.43, 47.19], [-1.89, 1.34, 47.02], [-0.45, 3.38, 47.02], [-1.16, 2.38, 45.15], [-1.87, 4.43, 45.23], [-0.43, 0.35, 45.22], [-1.16, 5.43, 43.42], [-7.64, 5.44, 43.42], [-3.33, 5.43, 43.42], [-1.16, 2.38, 41.62], [-1.88, 4.42, 41.62], [-0.45, 0.33, 41.62], [-1.16, 5.43, 39.82], [-7.64, 5.44, 39.82], [-0.45, 3.39, 39.82], [-1.16, 2.38, 38.02], [-1.88, 4.42, 38.02], [-0.45, 0.33, 38.02], [-1.16, 5.43, 36.22], [-7.64, 5.44, 36.22], [-0.45, 3.39, 36.22], [-1.17, 2.39, 34.47], [-1.94, 4.35, 34.48], [-0.51, 0.26, 34.38], [-1.11, 5.47, 32.56], [-7.57, 5.47, 32.64], [-0.5, 3.51, 32.6], [-1.17, 2.39, 30.91], [-1.95, 4.34, 30.54], [-0.37, 0.21, 30.78]], "relaxed_positions_A": [[-4.32, 0.48, 7.86], [-2.15, 1.69, 7.13], [-2.16, 3.07, 9.36], [-4.32, 4.6, 9.53], [-4.32, 0.04, 11.68], [-2.16, 1.57, 11.59], [-2.16, 3.06, 13.79], [-4.32, 4.58, 13.79], [-4.32, 0.0, 15.95], [-2.16, 1.53, 15.95], [-2.16, 3.06, 18.11], [-4.32, 4.58, 18.11], [-4.32, 0.0, 20.27], [-2.16, 1.53, 20.27], [-2.16, 3.06, 22.43], [-4.32, 4.58, 22.43], [-4.45, 5.93, 24.73], [-2.24, 1.29, 24.37], [-2.26, 3.12, 26.16], [-4.24, 4.58, 27.04], [-4.18, 1.12, 28.74], [-1.72, 1.66, 28.35], [-8.64, 0.48, 7.86], [-6.48, 1.69, 7.13], [-6.48, 3.07, 9.36], [-8.64, 4.6, 9.53], [-8.64, 0.04, 11.68], [-6.48, 1.57, 11.59], [-6.48, 3.06, 13.79], [0.0, 4.58, 13.79], [0.0, 0.0, 15.95], [-6.48, 1.53, 15.95], [-6.48, 3.06, 18.11], [0.0, 4.58, 18.11], [0.0, 0.0, 20.27], [-6.48, 1.53, 20.27], [-6.48, 3.06, 22.43], [0.0, 4.58, 22.43], [-8.53, 0.11, 24.56], [-6.4, 1.6, 24.61], [-6.46, 3.11, 26.89], [-0.03, 4.47, 26.56], [-0.92, 5.33, 28.83], [-6.67, 0.89, 28.28], [-6.93, 0.32, 48.65], [-4.79, 0.3, 48.91], [-3.3, 2.39, 48.91], [-4.05, 1.34, 47.24], [-4.78, 3.37, 47.07], [-3.33, 5.41, 47.06], [-4.05, 4.41, 45.2], [-4.75, 0.35, 45.27], [-3.32, 2.38, 45.27], [-4.05, 1.35, 43.47], [-1.88, 1.36, 43.47], [-6.21, 1.34, 43.47], [-4.05, 4.41, 41.67], [-4.76, 0.34, 41.67], [-3.33, 2.36, 41.67], [-4.05, 1.35, 39.87], [-1.88, 1.36, 39.87], [-3.33, 5.42, 39.87], [-4.05, 4.41, 38.07], [-4.76, 0.34, 38.07], [-3.33, 2.36, 38.07], [-4.05, 1.35, 36.27], [-1.88, 1.36, 36.27], [-3.33, 5.42, 36.27], [-4.06, 4.38, 34.53], [-4.83, 0.23, 34.45], [-3.37, 2.24, 34.44], [-4.02, 1.35, 32.58], [-1.81, 1.4, 32.6], [-3.22, 5.43, 32.66], [-4.08, 4.39, 31.09], [-4.67, 0.26, 30.81], [-3.42, 2.42, 30.92], [-1.17, 2.36, 48.65], [-7.67, 2.33, 48.91], [-6.19, 4.43, 48.91], [-6.93, 3.38, 47.24], [-7.66, 5.41, 47.07], [-6.21, 1.34, 47.06], [-6.93, 0.33, 45.2], [-7.63, 2.39, 45.27], [-6.2, 4.41, 45.27], [-6.93, 3.39, 43.47], [-4.76, 3.39, 43.47], [-0.45, 3.38, 43.47], [-6.93, 0.33, 41.67], [-7.64, 2.37, 41.67], [-6.21, 4.4, 41.67], [-6.93, 3.39, 39.87], [-4.76, 3.39, 39.87], [-6.21, 1.34, 39.87], [-6.93, 0.33, 38.07], [-7.64, 2.37, 38.07], [-6.21, 4.4, 38.07], [-6.93, 3.39, 36.27], [-4.76, 3.39, 36.27], [-6.21, 1.34, 36.27], [-6.94, 0.29, 34.5], [-7.71, 2.27, 34.41], [-6.3, 4.31, 34.5], [-6.95, 3.42, 32.53], [-4.77, 3.47, 32.75], [-6.11, 1.41, 32.6], [-6.86, 0.39, 30.97], [-7.77, 2.35, 30.96], [-6.17, 4.41, 30.84], [-4.05, 4.4, 48.65], [-1.91, 4.37, 48.91], [-0.42, 0.36, 48.91], [-1.17, 5.42, 47.24], [-1.89, 1.33, 47.07], [-0.45, 3.37, 47.06], [-1.17, 2.37, 45.2], [-1.87, 4.42, 45.27], [-0.44, 0.34, 45.27], [-1.17, 5.42, 43.47], [-7.64, 5.43, 43.47], [-3.33, 5.42, 43.47], [-1.17, 2.37, 41.67], [-1.88, 4.41, 41.67], [-0.45, 0.32, 41.67], [-1.17, 5.42, 39.87], [-7.64, 5.43, 39.87], [-0.45, 3.38, 39.87], [-1.17, 2.37, 38.07], [-1.88, 4.41, 38.07], [-0.45, 0.32, 38.07], [-1.17, 5.42, 36.27], [-7.64, 5.43, 36.27], [-0.45, 3.38, 36.27], [-1.18, 2.37, 34.5], [-1.96, 4.3, 34.55], [-0.53, 0.22, 34.43], [-1.1, 5.48, 32.55], [-7.57, 5.49, 32.68], [-0.5, 3.51, 32.66], [-1.18, 2.4, 30.95], [-1.93, 4.36, 30.59], [-0.35, 0.22, 30.8]], "largest_force_eV_per_A": 0.02}, "notes_on_the_results": {"warnings": ["The joined cell has rearranged, moving an atom of Cd in CdSe by 1.2 Å, and another search could end elsewhere."]}, "run_times": ["structure search with the learned potential PET-MAD and D3 (143 atoms): 373 s on 16 vCPUs (AMD EPYC).", "r²SCAN+rVV10 potentials and edges of a bulk crystal in our DFT code, 2 runs (2 to 3 atoms): 6 to 7 s each on 16 vCPUs (Intel Xeon).", "HSE06 band edges of a bulk crystal in our DFT code, 2 runs (2 to 3 atoms): 8 to 11 s each on 16 vCPUs (Intel Xeon).", "r²SCAN+rVV10 relaxation of a slab in our DFT code, 3 runs (44 to 143 atoms): 33 to 495 s each on 16 vCPUs (AMD EPYC, Intel Xeon).", "r²SCAN+rVV10 single point of a slab in our DFT code, 3 runs (44 to 143 atoms): 53 to 240 s each on 16 vCPUs (AMD EPYC)."]}